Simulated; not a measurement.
{"property": "how strain changes a point defect's energies", "host": "hexagonal La2O3", "formula": "La2O3", "defect": "Ge on a site of La paired with a vacancy of La", "symbol": "Ge_La–v_La", "method": "Plane-wave PAW DFT, in a supercell of 120 sites with one k-point away from Γ, Gaussian smearing of 0.01 eV and no symmetry, at 0 K and without vibrations, dispersion or spin–orbit coupling. Each charge starts from its own lowest site, structure and spin, which a search of many sites, rebonded shapes and random moves had found in r²SCAN and HSE06, without strain and with an older build. HSE06 relaxed the atoms to 0.005 eV/Å without strain, and to 0.01 at each strain of the series. DD-r²SCAN and r²SCAN each moved the atoms again, without strain. Each method has its own lattice and elastic constants, and its cutoff's middle is 510 eV in HSE06, 570 eV in DD-r²SCAN and 570 eV in r²SCAN. DD-r²SCAN is a dielectric-dependent global hybrid on r²SCAN, whose 22.5% of exact exchange is the inverse of r²SCAN's optical permittivity. Each relaxed cell was searched for lower electronic states. A strained one starts from the unstrained structure and magnetic order, so another form may come lower under strain. Dipoles come from the stress less the perfect supercell's, averaged over the defect's own symmetry. Charged formation energies have Kumagai and Oba's correction, with r²SCAN's static permittivity and its slope in the strain. Their dipoles take the band edge's own slope, in place of the program's estimated offset.", "known_error": "Against measurements, and as a share of their mean size, HSE06 missed the volumes of 12 dopants in Si, Ge, GaAs and diamond by 20% on average, the pressure shifts of 16 levels in Si, Ge, GaAs and InP by 19%, and the traceless dipoles of 6 defects in Si and diamond by 26%, with every clear sign right. Most of those levels' shifts are largely the band's own. No other host was checked, and so no oxide or nitride.", "definitions": "Strain and stress are positive in tension. The conventional cell's a lies along x and its b in the plane of x and y, and tensors are listed as xx, yy, zz, yz, xz and xy. The elastic dipole is minus the formation energy's slope in the strain, with the atoms' chemical potentials fixed. The relaxation volume is that energy's slope in the pressure, where 1 Å³ is 6.24 meV/GPa. It's the crystal's change of volume at a fixed number of sites. An atom's listed neighbours are only its nearest, and may leave out bonds that are over about a tenth longer. So these volumes and the series leave out the new site that a vacancy's atom may take elsewhere, which its formation volume and enthalpy would include. A charged defect's values depend on where its electrons go, and have the Fermi level tied to the valence band's top unless they name the conduction band. Where a strain splits either edge, dipoles and slopes take its mean, while the series takes the highest valence state and the lowest conduction one. In this host two valleys of the valence band's top are nearly level, so its slope is a blend of theirs. Under biaxial strain the crystal is a film on the named plane with a free face, and under uniaxial stress a bar along the named direction with free sides, both by linear elasticity. Slopes are for the printed orientation under each equivalent plane or direction. The series takes at each sign the one that lowers the energy most, as if the defect could turn. The values hold only for the printed form and its copies under the host's symmetry. Any form on an unlike site or along an unlike bond wasn't strained, though it can lie close in energy and have slopes of the other sign.", "notes": ["By the search it can also take the charge -6, -4, 0 and +1, at which it wasn't strained.", "In HSE06 the relaxation volume of the charge -2 is -0.2 Å³ by the energies at the two pressures, against 0.9 by the stress, so it's unsure or changes quickly with the volume."], "host_crystal": {"space_group": "P-3m1", "a_b_c_Å": {"HSE06": [3.919, 3.919, 6.139], "DD-r²SCAN": [3.923, 3.923, 6.111], "r²SCAN": [3.935, 3.935, 6.127]}, "volume_per_atom_Å3": {"HSE06": 16.33, "DD-r²SCAN": 16.29, "r²SCAN": 16.43}, "bulk_modulus_GPa": {"HSE06": 117, "DD-r²SCAN": 121, "r²SCAN": 116}, "elastic_constants_in_HSE06_GPa": {"C11": 215, "C12": 127, "C13": 83, "C14": 35, "C24": -35, "C33": 138, "C44": 63, "C56": 35, "C66": 44}, "band_gap_eV": {"HSE06": 5.28, "DD-r²SCAN": 6.05, "r²SCAN": 4.23}, "gap_under_pressure_meV_per_GPa": {"HSE06": 5.2, "DD-r²SCAN": 3.0, "r²SCAN": 1.8}, "dipole_to_add_per_unit_charge_for_the_conduction_band_in_HSE06_eV": [3.6, 3.6, -1.3, 0.0, 0.0, 0.0]}, "states": [{"charge": -2, "net_spin_μB": 0, "structure_in_HSE06": {"point_group_within_0.1_Å": "m", "in_words": "One Ge has 4 O at 1.75 to 1.79 Å, and lies 0.80 Å from a site of La, which in the perfect crystal has 7 neighbours at a mean 2.53 Å. A site of La, which in the perfect crystal has 7 neighbours at a mean 2.53 Å, is empty, with 1 O at 2.24 Å, 2 O at 2.48 to 2.50 Å and 4 O at 3.02 to 3.11 Å from its middle. The host's other largest moves are O by 0.78 Å, O by 0.55 Å, O by 0.55 Å and O by 0.44 Å.", "nearest_atoms_Å": ["Ge 0.95 -0.55 1.16", "O -0.46 0.25 1.83", "O 0.93 -0.55 -0.61", "O 2.49 0.31 1.41", "O 0.99 -2.31 1.43", "O -0.92 2.92 -0.40", "O -2.98 -0.67 -0.37", "O -3.20 1.83 -2.74", "O 1.31 1.85 -2.81", "O -1.00 -2.11 -2.75", "O -1.18 -2.04 3.67"]}, "Bader_charges_and_volumes_in_HSE06": "Ge +2.44 e and 8.5 Å³; the perfect host's La +2.13 e and 18.6 Å³; the perfect host's O -1.42 e and 14.8 Å³", "elastic_dipole_eV": {"HSE06": [-5.2, -3.1, 3.7, -1.0, 1.7, 1.8], "DD-r²SCAN": [-7.5, -5.4, 1.7, -1.1, 1.9, 1.8], "r²SCAN": [-6.0, -4.1, 0.5, -1.1, 1.8, 1.7]}, "relaxation_volume_Å3": {"HSE06": 0.9, "DD-r²SCAN": -1.7, "r²SCAN": -2.2}, "relaxation_volume_with_the_Fermi_level_at_the_conduction_band_Å3": {"HSE06": -0.8, "DD-r²SCAN": -2.6, "r²SCAN": -2.7}, "slopes_of_the_formation_energy": {"meV_per_%_of_biaxial_strain": {"(0 0 1)": {"HSE06": 128, "DD-r²SCAN": 151, "r²SCAN": 107}}, "meV_per_%_of_strain_under_uniaxial_stress": {"[1 0 0], [0 1 0]": {"HSE06": 29, "DD-r²SCAN": 37, "r²SCAN": 28}, "[1 1 0]": {"HSE06": 6, "DD-r²SCAN": 14, "r²SCAN": 6}}}}], "agreement_of_the_methods": "Each of the defect's volumes and slopes has 3 methods. Of the 5 that aren't close to zero, they differ on the sign of 1 (the volume of the charge -2), and their range is a median 59% of the largest size.", "series_in_HSE06": {"hydrostatic_pressure": {"volume_change_%": [-1.5, 0.0, 1.5], "pressure_GPa": [1.81, 0.0, -1.7], "band_gap_eV": [5.284, 5.28, 5.272], "charge_-2": {"change_in_formation_energy_meV": [-22, 0, -17], "mean_distance_from_Ge_to_its_4_nearest_O_Å": [1.771, 1.773, 1.775], "mean_distance_from_an_empty_site_of_La_to_its_neighbours_Å": [2.757, 2.785, 2.812]}}, "biaxial_strain_on_(0 0 1)": {"strain_%": [-2.0, -1.0, 0.0, 1.0, 2.0], "stress_GPa": [-5.24, -2.52, 0.0, 2.3, 4.39], "volume_change_per_unit_strain": 0.79, "band_gap_eV": [5.377, 5.353, 5.28, 5.163, 5.05], "rise_of_the_valence_top_beyond_its_mean_slope_meV": [62, 15, 0, 29, 56], "charge_-2": {"change_in_formation_energy_meV": [-541, -204, 0, 40, 6], "mean_distance_from_Ge_to_its_4_nearest_O_Å": [1.763, 1.768, 1.773, 1.778, 1.782], "mean_distance_from_an_empty_site_of_La_to_its_neighbours_Å": [2.746, 2.765, 2.785, 2.804, 2.821]}}, "uniaxial_stress_along_[1 0 0]_unless_another_is_named": {"strain_%": [-1.0, 0.0, 1.0], "stress_GPa": [-0.83, 0.0, 0.81], "volume_change_per_unit_strain": 0.13, "band_gap_eV": [5.257, 5.28, 5.249], "rise_of_the_valence_top_beyond_its_mean_slope_meV": [35, 0, 14], "charge_-2": {"direction": ["[1 0 0]", null, "[1 1 0]"], "change_in_formation_energy_meV": [-104, 0, -30], "mean_distance_from_Ge_to_its_4_nearest_O_Å": [1.772, 1.773, 1.774], "mean_distance_from_an_empty_site_of_La_to_its_neighbours_Å": [2.78, 2.785, 2.787]}}}, "run_times": ["HSE06 relaxation and search for lower states of the perfect supercell, in the DFT code (120 atoms): 48 s on one H200.", "HSE06 relaxation and search for lower states, in the DFT code (119 atoms): 31 s on one H100.", "HSE06 relaxations and searches for lower states under strain of the perfect supercell, in the DFT code, 4 runs (120 atoms): 49 to 87 s each on one H200.", "HSE06 relaxations and searches for lower states under strain, in the DFT code (119 atoms): 197 s on one H100.", "DD-r²SCAN relaxation and search for lower states of the perfect supercell, in the DFT code (120 atoms): 39 s on one H200.", "DD-r²SCAN relaxation and search for lower states, in the DFT code (119 atoms): 78 s on one H100.", "r²SCAN relaxation and search for lower states of the perfect supercell, in the DFT code (120 atoms): 177 s on 8 vCPUs (AMD EPYC).", "r²SCAN relaxation and search for lower states, in the DFT code (119 atoms): 494 s on 8 vCPUs (Intel Xeon)."]}